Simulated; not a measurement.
{"property": "local vibrational modes of a defect", "host": "zinc-blende GaAs", "formula": "GaAs", "defect": "S on a site of As paired with a vacancy of Ga", "symbol": "S_As–v_Ga", "charge": "0", "space_group_of_the_host": "F-43m", "series": ["Local modes of S on a site of As paired with another defect, in zinc-blende GaAs", "Local modes of S_As–v_Ga in zinc-blende GaAs, by charge", "Local modes of S_As–v_Ga(0) across hosts"], "method": "Every value is calculated by DFT, and not measured, in the plane-wave PAW program VASP 6.6.1, and is in the meta-GGA r²SCAN unless it's under another method's name. The cell has 64 sites, on the lattice of r²SCAN in our DFT code, with a shifted 2×2×2 k-mesh, a cutoff of 500 eV and the PAW files As_GW, Ga_d_GW and S_GW. Each run began with a rough one in PBEsol. The form and spin that it starts from were the lowest at this charge in HSE06, in a search of many sites, shapes and spins in our DFT code, on an earlier build, in which this charge is stable for some Fermi levels. That leaves out states whose carrier spreads into the host's bands. Such a search misses a lower form in about 4% of cases. r²SCAN relaxed that start, and moved the light atom (S#1) by ±0.02 Å along three axes. The other force constants began as the perfect supercell's in r²SCAN, with guessed springs for new bonds. Those that a local mode needs were then calculated, by further moves along it, until at least 95% of it lay along calculated moves. That analysis is by our own code. To compare methods, r²SCAN, the screened hybrid HSE06 and the GGAs PBEsol and RPBE were each set to relax the defect in a cell of 64 sites with one k-point, and to move it there along the highest of those modes, up to three (only the highest of a degenerate set), allowing for a small change in their shape. All keep that one lattice. Each method's own would change its values. There is no dispersion term, spin–orbit coupling, temperature or zero-point expansion of the lattice.", "lab_check": "For modes of heavier atoms, r²SCAN passed a check against 45 measured lines in semiconductors, with none in an oxide. It found no mode for one. Its harmonic values of the rest were 2.0% off on average and 9% at worst, and its changes between defects in one host were 8% off, with the right sign in 269 of the 270 that were over 3%. HSE06 was about 2% off, and PBEsol and RPBE 3 to 4% too low. Over both H and heavier atoms, 45 isotope shifts were 4.6% off. Most of the measured lines were read in abstracts, reviews and tables, and no mode in a gap of the host's bands was among them.", "known_error": "No larger cell was tried in this host. In silicon, a cell of this size with this k-mesh mostly gave wavenumbers up to 3% lower than one of 216 sites, and another structure for H beside Pt or Ag. Harder PAW files at 950 eV changed 115 defects' modes by 0.5% on average and 7% at most. Moving every atom changed three defects' by at most 0.2%. A mode near a band's edge can count as local in one cell and not in another, and one can be missed if it's weakly localised, above all in a gap, or if it lies mostly on a displaced neighbour. Under 1,000 cm⁻¹ HSE06's values, which come from its forces, are now and then rough. ", "definitions": "A local mode here lies outside the perfect crystal's phonon bands (over 1% above their top, or in a gap and 2.5% clear of them), and has at least 30% of its kinetic energy on the light atoms and their neighbours. The defect's other atoms may have modes of their own, which are given apart, and only where they were calculated and lie over 2% above the bands. The point group is that of the atoms within about 3 Å of the defect, to 0.05 Å. Modes that it makes degenerate are given as one, at their mean, since the cell's shape and its k-points can split them, and can lower the point group too. Wavenumbers are harmonic unless they're called anharmonic, and are for each element's commonest isotope. Whether a mode shows in infrared absorption or Raman scattering isn't calculated. A light atom's force constants and own wavenumbers are with every other atom held, along its three principal axes, and aren't lines of a spectrum. Its quartiles are those of the wavenumbers among which its kinetic energy along that axis is shared once all atoms move. Inside the host's bands these are rough, since they rest mostly on the perfect crystal's force constants, and are no sharp lines. A small v is a vacancy.", "notes": ["In the search another spin lay within about 0.1 eV, so its spin is undecided.", "In r²SCAN an empty level lies only 0.21 eV above a filled one of the same spin, which can soften its modes too much.", "At this structure r²SCAN puts a net spin of 0 μB lower, by 0.04 eV, so this may not be its lowest state."], "structure_in_r²SCAN": {"shape": "One S lies on a 4-fold site of As, with 3 Ga at 2.38 Å. A 4-fold site of Ga is empty, 2.56 Å from the S.", "point_group": "C3v", "atoms_Å": {"S#1": "0.000 0.000 0.000", "Ga#2": "-1.350 -1.351 -1.417", "Ga#3": "-1.350 1.416 1.351", "Ga#4": "1.416 -1.351 1.350", "As#5": "2.791 0.216 -2.788", "As#6": "2.792 2.787 -0.217"}, "largest_force_left_eV/Å": 0.007}, "electrons_in_r²SCAN": {"net_spin_μB": 2, "moments_in_the_atoms'_spheres_μB": {"As#5": 0.16, "As#6": 0.16}, "least_gap_within_one_spin_at_the_k_point_eV": 0.21, "energies_of_other_net_spins_above_it_unrelaxed_with_64_sites_and_one_k_point_eV": {"0 μB, with every electron paired (opposed spins weren't tried, and may lie lower)": -0.04, "4 μB": 1.84}}, "top_of_the_host's_phonon_bands_in_r²SCAN": "285 cm⁻¹, from the force constants of a perfect cell of 216 sites. Those lack the long-range field of the longest longitudinal optical waves, which may lie higher, or in a gap. Without that field a gap among the optical bands can also close, and a mode in it then isn't listed.", "local_modes": [{"r²SCAN_wavenumber_cm⁻¹": 298, "degeneracy": 2, "split_in_this_cell_into_cm⁻¹": [298, 297], "lies": "4% above the host's phonon bands, but so near them that the longest longitudinal optical waves, which the cell lacks, may reach it", "shares_of_its_kinetic_energy": {"S#1": 0.75, "Ga#3": 0.06, "Ga#2": 0.05, "Ga#4": 0.05}, "isotopes_in_r²SCAN": [{"change": "³⁴S in place of ³²S at S#1", "wavenumber_cm⁻¹": 291, "shift_cm⁻¹": -6.5}], "by_method_with_64_sites_and_one_k_point_cm⁻¹": {"r²SCAN": 301, "HSE06": 305, "PBEsol": 289, "RPBE": 294}, "methods'_range_as_%_of_their_mean": 5.2}], "light_atoms_in_r²SCAN": [{"atom": "S#1", "neighbours_Å": {"Ga#3": 2.378, "Ga#4": 2.378, "Ga#2": 2.378}, "principal_axes": [{"axis": "0.75 -0.65 0.10", "force_constant_eV/Å²": 8.73, "own_wavenumber_cm⁻¹": 273, "quartiles_cm⁻¹": [270, 300, 300]}, {"axis": "0.32 0.49 0.81", "force_constant_eV/Å²": 8.72, "own_wavenumber_cm⁻¹": 272, "quartiles_cm⁻¹": [280, 300, 300]}, {"axis": "0.58 0.58 -0.58", "force_constant_eV/Å²": 4.11, "own_wavenumber_cm⁻¹": 187, "quartiles_cm⁻¹": [120, 190, 230]}]}], "bonds_by_method_with_64_sites_and_one_k_point_Å": {"mean from S#1 to Ga#3, Ga#4 and Ga#2": {"r²SCAN": 2.378, "HSE06": 2.378, "PBEsol": 2.377, "RPBE": 2.384}}, "host_crystal": {"primitive_cell_Å": ["2.8340 -2.8341 0.0000", "-2.8340 0.0000 -2.8340", "2.8340 2.8341 0.0000"], "supercell_matrices": {"64 sites": [[2, 4, 2], [2, 0, 2], [2, 0, -2]]}}, "run_times": ["r²SCAN relaxation, force constants and local modes, in VASP, in the small cell, on a 2×2×2 k-mesh (63 atoms): 5,319 s on 32 vCPUs (Intel Xeon).", "r²SCAN relaxation and displacements, in VASP, in the small cell (63 atoms): 831 s on 32 vCPUs (Intel Xeon).", "HSE06 relaxation and displacements, in VASP, in the small cell (63 atoms): 4,061 s on 32 vCPUs (AMD EPYC).", "PBEsol relaxation and displacements, in VASP, in the small cell (63 atoms): 272 s on 32 vCPUs (Intel Xeon).", "RPBE relaxation and displacements, in VASP, in the small cell (63 atoms): 477 s on 32 vCPUs (AMD EPYC).", "r²SCAN single point at another spin, in VASP, in the small cell (63 atoms): 90 s on 16 vCPUs (Intel Xeon).", "r²SCAN single point at another spin, in VASP, in the small cell (63 atoms): 115 s on 32 vCPUs (Intel Xeon)."]}